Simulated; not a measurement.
{"material": "amorphous Al₅₄Sc₂₃Si₂₃ oxide", "family": "silicate, aluminate and oxynitride glasses", "design": {"Al": 54, "Mg": 0, "Sr": 0, "La": 0, "Y": 0, "Sc": 23, "Ta": 0, "Ti": 0, "nitrogen": 0}, "nominal_atomic_percent": {"Al": 20.65, "Sc": 8.79, "Si": 8.79, "O": 61.76}, "method": "One small cell of this glass, which a learned potential quenched from the melt. r²SCAN in the DFT code relaxed the atoms without spin, in a cell whose volume the potential had set, and HSE06 was run on the result. A gap lies between a cell's highest filled and lowest empty levels at Γ, so tail and defect states count. The formation energy is from the elements' crystals and O₂ and N₂ molecules, with no correction. The quench is many orders of magnitude faster than any real melt's, and the glass has no hydrogen or pores, so a deposited film may be denser or lighter. This composition may crystallise or unmix when it is really melted.", "check_against_measurements": "None of these values has been checked against measurements.", "atoms_in_the_cell": {"Al": 17, "O": 50, "Sc": 7, "Si": 7}, "shows_crystalline_order": false, "formation_energy_ev_per_atom": -3.177, "r2scan_gap_ev": 3.558, "hse06_gap_ev": 4.923, "relaxation": {"converged": true, "steps": 7, "energy_change_ev": -0.098, "largest_force_left_ev_per_angstrom": 0.03}, "structure_from_the_learned_potential": {"cubic_cell_side_angstrom": 9.966, "positions_angstrom": {"Al": [[7.716, 6.154, 8.562], [7.113, 0.552, 3.956], [2.944, 6.45, 2.143], [0.23, 6.697, 0.471], [2.024, 4.24, 6.147], [8.965, 1.524, 8.907], [2.315, 7.283, 8.735], [0.955, 9.833, 0.244], [0.828, 4.278, 8.805], [2.476, 9.346, 3.091], [4.825, 7.946, 0.888], [2.569, 2.473, 3.796], [3.029, 6.594, 5.386], [8.257, 3.854, 0.238], [4.067, 3.164, 8.436], [4.214, 9.718, 8.938], [2.114, 1.283, 8.151]], "O": [[3.82, 3.383, 3.089], [2.271, 0.2, 6.626], [3.838, 7.962, 9.264], [1.101, 8.12, 9.738], [7.341, 2.226, 9.581], [4.125, 1.431, 7.977], [6.776, 5.051, 9.83], [5.866, 4.549, 2.228], [8.412, 2.545, 7.101], [5.454, 3.428, 7.373], [7.506, 9.105, 2.972], [9.167, 5.41, 9.567], [6.325, 7.36, 1.595], [6.468, 1.602, 2.623], [4.793, 7.241, 5.706], [5.06, 9.362, 7.317], [2.655, 0.376, 9.612], [7.768, 5.077, 7.102], [3.425, 8.184, 2.13], [8.674, 7.576, 8.177], [6.084, 1.086, 5.374], [2.124, 7.546, 6.956], [8.394, 6.402, 3.288], [1.06, 3.054, 3.177], [4.248, 6.063, 0.952], [7.989, 0.193, 7.953], [1.703, 5.728, 9.233], [6.087, 6.815, 7.871], [5.821, 4.375, 4.677], [0.516, 0.72, 8.557], [8.577, 1.536, 3.946], [8.786, 4.105, 4.87], [1.556, 5.481, 4.9], [4.517, 3.677, 0.03], [3.469, 5.204, 6.556], [0.4, 4.301, 7.014], [1.244, 0.115, 2.064], [9.85, 8.959, 6.229], [9.763, 3.049, 9.533], [5.407, 9.624, 0.301], [2.114, 8.342, 4.634], [3.174, 0.777, 3.904], [8.9, 7.685, 1.137], [1.235, 6.117, 1.94], [2.704, 2.712, 5.558], [9.125, 0.65, 0.67], [7.228, 8.467, 6.147], [3.816, 5.934, 3.644], [8.625, 3.627, 1.977], [2.262, 3.14, 8.251]], "Sc": [[7.028, 0.606, 1.012], [4.038, 1.01, 5.772], [9.79, 1.72, 2.4], [6.594, 1.679, 7.351], [5.557, 5.199, 6.523], [7.356, 3.321, 3.495], [0.076, 5.119, 3.469]], "Si": [[8.498, 8.797, 7.172], [4.763, 4.587, 3.471], [1.489, 8.82, 6.118], [7.79, 7.575, 2.309], [5.767, 8.01, 6.771], [5.354, 4.861, 0.686], [8.816, 3.996, 6.481]]}}, "structure_relaxed_by_dft": {"cubic_cell_side_angstrom": 9.966, "positions_angstrom": {"Al": [[7.723, 6.163, 8.56], [7.102, 0.557, 3.973], [2.944, 6.443, 2.129], [0.212, 6.727, 0.474], [2.043, 4.229, 6.129], [8.976, 1.486, 8.97], [2.328, 7.262, 8.739], [0.953, 9.816, 0.267], [0.831, 4.269, 8.781], [2.49, 9.342, 3.092], [4.84, 7.938, 0.888], [2.593, 2.455, 3.781], [3.037, 6.595, 5.388], [8.254, 3.863, 0.223], [4.068, 3.148, 8.456], [4.221, 9.71, 8.943], [2.117, 1.259, 8.17]], "O": [[3.798, 3.399, 3.041], [2.247, 0.194, 6.634], [3.855, 7.948, 9.261], [1.127, 8.109, 9.748], [7.338, 2.229, 9.554], [4.133, 1.426, 7.973], [6.762, 5.048, 9.827], [5.868, 4.56, 2.231], [8.397, 2.56, 7.009], [5.464, 3.454, 7.417], [7.529, 9.126, 2.983], [9.159, 5.425, 9.58], [6.338, 7.365, 1.615], [6.446, 1.606, 2.635], [4.792, 7.239, 5.689], [5.01, 9.329, 7.298], [2.665, 0.362, 9.621], [7.785, 5.088, 7.099], [3.425, 8.176, 2.128], [8.656, 7.601, 8.186], [6.062, 1.085, 5.389], [2.122, 7.535, 6.955], [8.432, 6.426, 3.265], [1.064, 3.02, 3.2], [4.247, 6.063, 0.933], [7.984, 0.207, 7.954], [1.706, 5.709, 9.223], [6.091, 6.806, 7.843], [5.786, 4.34, 4.677], [0.522, 0.699, 8.587], [8.548, 1.573, 3.989], [8.788, 4.144, 4.843], [1.563, 5.486, 4.9], [4.503, 3.666, 0.053], [3.475, 5.206, 6.552], [0.41, 4.294, 6.992], [1.241, 0.102, 2.088], [9.842, 8.963, 6.237], [9.74, 3.061, 9.492], [5.422, 9.613, 0.3], [2.1, 8.35, 4.638], [3.216, 0.763, 3.905], [8.895, 7.739, 1.127], [1.222, 6.125, 1.946], [2.752, 2.713, 5.54], [9.116, 0.674, 0.703], [7.214, 8.478, 6.143], [3.805, 5.927, 3.635], [8.608, 3.585, 1.965], [2.263, 3.118, 8.25]], "Sc": [[7.004, 0.645, 1.019], [4.035, 0.974, 5.8], [9.788, 1.692, 2.46], [6.636, 1.735, 7.345], [5.573, 5.188, 6.518], [7.365, 3.318, 3.485], [0.074, 5.159, 3.473]], "Si": [[8.48, 8.808, 7.167], [4.748, 4.58, 3.459], [1.48, 8.805, 6.13], [7.805, 7.602, 2.31], [5.755, 8.002, 6.755], [5.35, 4.853, 0.692], [8.824, 4.02, 6.447]]}}, "run_times": ["a learned potential's quench at 7 K/ps in LAMMPS, 4 melts to a run, 4 runs (400 atoms): 3,235 to 3,305 s each on 4 vCPUs (Intel Xeon).", "a learned potential's quench of 6 small cells in LAMMPS (81 atoms): 215 s on 4 vCPUs (Intel Xeon).", "r²SCAN relaxation, 6 runs (81 atoms): 21 to 32 s each on 16 vCPUs (AMD EPYC, Intel Xeon).", "r²SCAN single point, 6 runs (81 atoms): 5 to 10 s each on 16 vCPUs (AMD EPYC, Intel Xeon).", "HSE06 single point, 6 runs (81 atoms): 11 to 21 s each on 16 vCPUs (AMD EPYC, Intel Xeon)."]}